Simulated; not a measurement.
{"formula": "MoO(P2O7)", "space_group": "C2/m", "property": "infrared spectrum", "method": {"name": "r²SCAN+rVV10, from the harmonic vibrations at Γ and the Born charges, with the response to a field in r²SCAN", "program": "dft", "known_error": "In our tests of r²SCAN on 200 measured infrared and Raman lines of 41 crystals, half of the frequencies were within 1.6% and nine in ten within 7%, soft ones worst, but no intensity was compared with a measurement."}, "notes": ["By symmetry, the optical modes are 20Ag + 13Bg, seen in Raman spectra alone; and 12Au + 18Bu, seen in infrared spectra alone.", "Only a few kinds of bond are examined in naming a mode's motion, so it may also stretch others.", "The lines are at their harmonic, transverse frequencies. Stability away from Γ wasn't calculated. Intensities are areas, averaged over directions and for a mole of the formula as it's written. A relative one has the largest as 100, and is null where symmetry forbids the line. Brackets give the direction of the field that is absorbed. Only the main shares of the kinetic energy are given.", "The remaining notes are on the crystal's structure and ground state.", "The gap in r²SCAN+rVV10 is typically 20 to 30% too narrow, by our tests."], "caution": "Some of these results are doubtful; see the notes after them.", "structure": {"cell": {"a": 15.203, "b": 5.151, "c": 6.902, "beta": 102.74}, "sites": [["Mo", "4i", 0.0976, 0, 0.2933], ["P", "4i", 0.3371, 0, 0.9534], ["P", "4i", 0.3421, 0, 0.3881], ["O", "4i", 0.0144, 0, 0.7583], ["O", "4i", 0.2392, 0, 0.8815], ["O", "4i", 0.2428, 0, 0.3633], ["O", "4i", 0.3747, 0, 0.1876], ["O", "8j", 0.1106, 0.2649, 0.1085], ["O", "8j", 0.1111, 0.2623, 0.5003]], "relaxed_in": "r²SCAN+rVV10", "starting_structure": "a guess, made by putting other elements into another crystal's structure, and relaxing or resizing it with learned potentials"}, "values": {"infrared_active_lines": 30, "strongest_line_cm-1": 929, "its_intensity_km_per_mol": 3380, "total_intensity_km_per_mol": 15756, "highest_polar_longitudinal_frequency_cm-1": 1363, "lines": [{"frequency_cm-1": 77, "symmetry": "Ag", "relative_intensity": null, "raman_active": true, "kinetic_energy": "O 75%, P 19%", "motion": "turns P₂O₇ groups"}, {"frequency_cm-1": 78, "symmetry": "Bg", "relative_intensity": null, "raman_active": true, "kinetic_energy": "O 48%, Mo 38%"}, {"frequency_cm-1": 93, "symmetry": "Ag", "relative_intensity": null, "raman_active": true, "kinetic_energy": "Mo 41%, O 37%, P 22%"}, {"frequency_cm-1": 96, "symmetry": "Bg", "relative_intensity": null, "raman_active": true, "kinetic_energy": "O 89%", "motion": "turns P₂O₇ groups"}, {"frequency_cm-1": 97, "symmetry": "Au (∥ b)", "relative_intensity": 0, "raman_active": false, "kinetic_energy": "O 88%", "motion": "turns P₂O₇ groups"}, {"frequency_cm-1": 122, "symmetry": "Bg", "relative_intensity": null, "raman_active": true, "kinetic_energy": "O 82%"}, {"frequency_cm-1": 147, "symmetry": "Bu (⊥ b)", "relative_intensity": 1, "raman_active": false, "kinetic_energy": "O 88%", "motion": "bends P₂O₇ groups"}, {"frequency_cm-1": 149, "symmetry": "Au (∥ b)", "relative_intensity": 2, "raman_active": false, "kinetic_energy": "O 95%"}, {"frequency_cm-1": 163, "symmetry": "Ag", "relative_intensity": null, "raman_active": true, "kinetic_energy": "O 61%, Mo 31%", "motion": "bends P₂O₇ groups"}, {"frequency_cm-1": 178, "symmetry": "Bu (⊥ b)", "relative_intensity": 0, "raman_active": false, "kinetic_energy": "O 68%, P 25%"}, {"frequency_cm-1": 182, "symmetry": "Ag", "relative_intensity": null, "raman_active": true, "kinetic_energy": "O 61%, Mo 30%"}, {"frequency_cm-1": 197, "symmetry": "Bg", "relative_intensity": null, "raman_active": true, "kinetic_energy": "O 92%", "motion": "bends P₂O₇ groups"}, {"frequency_cm-1": 200, "symmetry": "Au (∥ b)", "relative_intensity": 0, "raman_active": false, "kinetic_energy": "O 95%"}, {"frequency_cm-1": 236, "symmetry": "Bg", "relative_intensity": null, "raman_active": true, "kinetic_energy": "O 95%", "motion": "bends P₂O₇ groups"}, {"frequency_cm-1": 248, "symmetry": "Bu (⊥ b)", "relative_intensity": 4, "raman_active": false, "kinetic_energy": "O 84%", "motion": "bends P₂O₇ groups"}, {"frequency_cm-1": 250, "symmetry": "Ag", "relative_intensity": null, "raman_active": true, "kinetic_energy": "O 81%"}, {"frequency_cm-1": 252, "symmetry": "Au (∥ b)", "relative_intensity": 9, "raman_active": false, "kinetic_energy": "O 88%", "motion": "bends P₂O₇ groups"}, {"frequency_cm-1": 255, "symmetry": "Ag", "relative_intensity": null, "raman_active": true, "kinetic_energy": "O 61%, P 23%, Mo 16%", "motion": "shifts P₂O₇ groups"}, {"frequency_cm-1": 264, "symmetry": "Bu (⊥ b)", "relative_intensity": 5, "raman_active": false, "kinetic_energy": "O 57%, Mo 36%"}, {"frequency_cm-1": 271, "symmetry": "Au (∥ b)", "relative_intensity": 17, "raman_active": false, "kinetic_energy": "O 87%"}, {"frequency_cm-1": 275, "symmetry": "Bg", "relative_intensity": null, "raman_active": true, "kinetic_energy": "O 89%"}, {"frequency_cm-1": 293, "symmetry": "Au (∥ b)", "relative_intensity": 30, "raman_active": false, "kinetic_energy": "O 77%, Mo 23%"}, {"frequency_cm-1": 295, "symmetry": "Bu (⊥ b)", "relative_intensity": 9, "raman_active": false, "kinetic_energy": "O 72%, Mo 17%"}, {"frequency_cm-1": 296, "symmetry": "Bg", "relative_intensity": null, "raman_active": true, "kinetic_energy": "O 69%, Mo 31%"}, {"frequency_cm-1": 320, "symmetry": "Ag", "relative_intensity": null, "raman_active": true, "kinetic_energy": "O 76%, P 16%"}, {"frequency_cm-1": 369, "symmetry": "Au (∥ b)", "relative_intensity": 0, "raman_active": false, "kinetic_energy": "O 99%", "motion": "bends P₂O₇ groups"}, {"frequency_cm-1": 369, "symmetry": "Bu (⊥ b)", "relative_intensity": 17, "raman_active": false, "kinetic_energy": "O 76%, Mo 22%", "motion": "bends P₂O₇ groups"}, {"frequency_cm-1": 377, "symmetry": "Bg", "relative_intensity": null, "raman_active": true, "kinetic_energy": "O 99%", "motion": "bends P₂O₇ groups"}, {"frequency_cm-1": 378, "symmetry": "Ag", "relative_intensity": null, "raman_active": true, "kinetic_energy": "O 78%, Mo 21%", "motion": "bends P₂O₇ groups"}, {"frequency_cm-1": 394, "symmetry": "Au (∥ b)", "relative_intensity": 3, "raman_active": false, "kinetic_energy": "O 91%", "motion": "bends P₂O₇ groups"}, {"frequency_cm-1": 435, "symmetry": "Ag", "relative_intensity": null, "raman_active": true, "kinetic_energy": "O 89%", "motion": "bends P₂O₇ groups"}, {"frequency_cm-1": 438, "symmetry": "Bg", "relative_intensity": null, "raman_active": true, "kinetic_energy": "O 98%", "motion": "bends P₂O₇ groups"}, {"frequency_cm-1": 445, "symmetry": "Bu (⊥ b)", "relative_intensity": 0, "raman_active": false, "kinetic_energy": "O 95%", "motion": "bends P₂O₇ groups"}, {"frequency_cm-1": 451, "symmetry": "Bu (⊥ b)", "relative_intensity": 22, "raman_active": false, "kinetic_energy": "P 52%, O 43%", "motion": "bends P₂O₇ groups"}, {"frequency_cm-1": 466, "symmetry": "Ag", "relative_intensity": null, "raman_active": true, "kinetic_energy": "O 64%, P 31%", "motion": "bends P₂O₇ groups"}, {"frequency_cm-1": 469, "symmetry": "Ag", "relative_intensity": null, "raman_active": true, "kinetic_energy": "O 83%", "motion": "bends P₂O₇ groups"}, {"frequency_cm-1": 472, "symmetry": "Bu (⊥ b)", "relative_intensity": 0, "raman_active": false, "kinetic_energy": "O 96%", "motion": "bends P₂O₇ groups"}, {"frequency_cm-1": 535, "symmetry": "Bu (⊥ b)", "relative_intensity": 3, "raman_active": false, "kinetic_energy": "O 62%, P 29%", "motion": "bends P₂O₇ groups"}, {"frequency_cm-1": 552, "symmetry": "Ag", "relative_intensity": null, "raman_active": true, "kinetic_energy": "O 61%, P 28%", "motion": "bends P₂O₇ groups"}, {"frequency_cm-1": 557, "symmetry": "Bg", "relative_intensity": null, "raman_active": true, "kinetic_energy": "P 53%, O 47%", "motion": "bends P₂O₇ groups"}, {"frequency_cm-1": 558, "symmetry": "Au (∥ b)", "relative_intensity": 0, "raman_active": false, "kinetic_energy": "P 53%, O 47%", "motion": "bends P₂O₇ groups"}, {"frequency_cm-1": 588, "symmetry": "Bu (⊥ b)", "relative_intensity": 5, "raman_active": false, "kinetic_energy": "O 62%, P 37%", "motion": "bends P₂O₇ groups"}, {"frequency_cm-1": 596, "symmetry": "Ag", "relative_intensity": null, "raman_active": true, "kinetic_energy": "O 68%, P 32%", "motion": "bends P₂O₇ groups"}, {"frequency_cm-1": 612, "symmetry": "Au (∥ b)", "relative_intensity": 0, "raman_active": false, "kinetic_energy": "O 50%, P 37%", "motion": "bends P₂O₇ groups"}, {"frequency_cm-1": 615, "symmetry": "Bg", "relative_intensity": null, "raman_active": true, "kinetic_energy": "O 51%, P 37%", "motion": "bends P₂O₇ groups"}, {"frequency_cm-1": 735, "symmetry": "Ag", "relative_intensity": null, "raman_active": true, "kinetic_energy": "P 67%, O 33%", "motion": "stretches P–O symmetrically"}, {"frequency_cm-1": 737, "symmetry": "Bu (⊥ b)", "relative_intensity": 2, "raman_active": false, "kinetic_energy": "P 67%, O 33%", "motion": "stretches P–O symmetrically"}, {"frequency_cm-1": 846, "symmetry": "Au (∥ b)", "relative_intensity": 81, "raman_active": false, "kinetic_energy": "O 75%, P 25%", "motion": "stretches P–O antisymmetrically"}, {"frequency_cm-1": 846, "symmetry": "Bg", "relative_intensity": null, "raman_active": true, "kinetic_energy": "O 75%, P 25%", "motion": "stretches P–O antisymmetrically"}, {"frequency_cm-1": 929, "symmetry": "Bu (⊥ b)", "relative_intensity": 100, "raman_active": false, "kinetic_energy": "O 84%, P 16%", "motion": "stretches P–O"}, {"frequency_cm-1": 929, "symmetry": "Ag", "relative_intensity": null, "raman_active": true, "kinetic_energy": "O 84%, P 16%", "motion": "stretches P–O"}, {"frequency_cm-1": 933, "symmetry": "Bg", "relative_intensity": null, "raman_active": true, "kinetic_energy": "O 66%, P 34%", "motion": "stretches P–O antisymmetrically"}, {"frequency_cm-1": 934, "symmetry": "Au (∥ b)", "relative_intensity": 84, "raman_active": false, "kinetic_energy": "O 66%, P 34%", "motion": "stretches P–O antisymmetrically"}, {"frequency_cm-1": 1025, "symmetry": "Bu (⊥ b)", "relative_intensity": 23, "raman_active": false, "kinetic_energy": "O 85%", "motion": "stretches Mo–O"}, {"frequency_cm-1": 1033, "symmetry": "Ag", "relative_intensity": null, "raman_active": true, "kinetic_energy": "O 85%", "motion": "stretches Mo–O"}, {"frequency_cm-1": 1115, "symmetry": "Bu (⊥ b)", "relative_intensity": 4, "raman_active": false, "kinetic_energy": "O 89%", "motion": "stretches P–O"}, {"frequency_cm-1": 1124, "symmetry": "Ag", "relative_intensity": null, "raman_active": true, "kinetic_energy": "O 90%", "motion": "stretches P–O"}, {"frequency_cm-1": 1131, "symmetry": "Ag", "relative_intensity": null, "raman_active": true, "kinetic_energy": "O 87%", "motion": "stretches P–O"}, {"frequency_cm-1": 1131, "symmetry": "Bu (⊥ b)", "relative_intensity": 0, "raman_active": false, "kinetic_energy": "O 93%", "motion": "stretches P–O"}, {"frequency_cm-1": 1202, "symmetry": "Ag", "relative_intensity": null, "raman_active": true, "kinetic_energy": "O 67%, P 33%", "motion": "stretches P–O"}, {"frequency_cm-1": 1242, "symmetry": "Bu (⊥ b)", "relative_intensity": 12, "raman_active": false, "kinetic_energy": "O 64%, P 35%", "motion": "stretches P–O antisymmetrically"}, {"frequency_cm-1": 1300, "symmetry": "Bu (⊥ b)", "relative_intensity": 29, "raman_active": false, "kinetic_energy": "O 61%, P 39%", "motion": "stretches P–O antisymmetrically"}, {"frequency_cm-1": 1301, "symmetry": "Ag", "relative_intensity": null, "raman_active": true, "kinetic_energy": "O 57%, P 43%", "motion": "stretches P–O antisymmetrically"}]}, "ground_state": {"method": "r²SCAN+rVV10", "program": "dft", "energy_above_hull_meV_per_atom": 0, "magnetic_order": "none"}, "notes_on_the_results": {"notes": ["The second strongest line, at 934 cm⁻¹, is 84% as strong as the strongest, so a small error could make them change places.", "The Born charges, as means over directions and each element's atoms, are 6.40 for Mo, 4.88 for P and −2.02 for O. A line's dipole needn't follow from the mean Born charges, since their principal values run from 4.95 to 8.17 for Mo, from 2.94 to 5.88 for P and from −5.10 to −0.63 for O."]}, "run_times": {"this_property": ["r²SCAN+rVV10 finite-difference Γ-point phonons with their ground state (22 atoms, 72 k-points): 6.0 min on 16 vCPUs (Intel Xeon).", "r²SCAN DFPT permittivity and Born charges with their ground state (22 atoms, 72 k-points, further k-points of its own for the field's response): 1.7 min on 16 vCPUs (AMD EPYC).", "Together these used 2.1 vCPU-hours."]}}